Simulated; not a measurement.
{"property": "migration barrier, by several methods", "host": "Si", "host_structure": "diamond-cubic", "defect": "interstitial Ga", "charge": 1, "unpaired_electrons": 0, "definition": "The highest point of the lowest path that was found on which the guest can travel without end in at least one direction, counted from the defect's lowest form (a form is a relaxed local minimum), at a fixed charge and spin. As for diffusion in equilibrium, the path needn't pass through that form, though a guest that starts there has to get out of it first. The guest may take a host atom's site while that atom stays beside it (within 3.3 Å for the lowest form, unless the path has a lower one, and about 4.7 Å on the way, or 0.3 Å more in the larger cell). It leaves out the energy to form the defect, and any trapping at others. That path is r²SCAN's, for travel in all three dimensions. A rough first look in r²SCAN tried the charges +3 and +1. This one was taken as the lowest of those over part of the gap. It needn't be the stable one at a given Fermi level.", "in_every_method": "The structures are r²SCAN's, in fixed supercells on the host's r²SCAN lattice, and the other methods' values are at those. A method shares the doubts of those that it builds on. There is no zero-point, thermal or spin–orbit term, and the two functionals have no added dispersion term. The values are for supercells with no spin polarisation, and a state with opposite moments on two parts of the defect can be lower. A charged cell has a uniform background, and no correction, which would nearly cancel in a barrier.", "check_against_measurements": "The measured barriers were of guests and vacancies, mostly in silicon, all under 2.1 eV, and none of a halogen. RPA+ and CCSD(T) came no nearer than r²SCAN. The search can miss a lower form or path, which no later method would mend, and a measured barrier can include trapping or be along a harder direction.", "methods": [{"method": "r²SCAN", "program": "dft", "how": "Plane-wave PAW DFT, on the host's r²SCAN lattice, with the supercell fixed and all atoms free. Forms were relaxed from many starts and joined by climbing-image elastic bands, in r²SCAN at 420 eV, in 64 sites with 2×2×2 k-points. The search then went on from its low forms and hops in 216 sites with one mean-value k-point. In all it took 68 relaxations and 48 bands in r²SCAN. r²SCAN's barrier is from single points on the deciding structures, at 520 eV with 2×2×2 k-points. Those runs were made earlier, and aren't among the times below.", "known_error": "It missed 20 measured barriers in covalent semiconductors by 0.11 eV on average (at worst 0.75 too low).", "barrier_eV": 1.33}, {"method": "HSE06", "program": "dft", "how": "r²SCAN's value, plus the change from r²SCAN to HSE06 in self-consistent single points, in 64 sites at 520 eV with 2×2×2 k-points.", "known_error": "It missed 20 measured barriers in covalent semiconductors by 0.14 eV on average (at worst 0.76 too low).", "barrier_eV": 1.38}, {"method": "RPA+ on r²SCAN's orbitals", "program": "dft", "how": "r²SCAN's value, plus the change from r²SCAN to exact exchange with random-phase correlation and a local short-range correction, evaluated once on r²SCAN's orbitals. That is for the whole cell of 64 sites at 500 eV, without the cores' correlation, at the one k-point (½, ½, 0).", "known_error": "It missed 19 measured barriers in covalent semiconductors by 0.11 eV on average (at worst 0.78 too low). Another k-point moved its change by up to 0.24 eV in a test with a small gap, and by 0.03 or less in four others.", "doubts": ["Some of these results are doubtful; see the notes after them."], "barrier_eV": 1.3, "each_run_with_its_scf": ["6.2 minutes on 32 vCPUs, with 14 GiB", "5.7 minutes on 32 vCPUs, with 14 GiB"], "notes_on_the_results": {"doubts": ["r²SCAN's gap at that k-point is only 0.32 eV in one structure, and the RPA is unsure at small gaps."]}}, {"method": "RPA+ on HSE06's orbitals", "program": "dft", "how": "HSE06's value, plus the change from HSE06 to exact exchange with random-phase correlation and a local short-range correction, evaluated once on HSE06's orbitals. That is for the whole cell of 64 sites at 500 eV, without the cores' correlation, at the one k-point (½, ½, 0).", "known_error": "It missed 20 measured barriers in covalent semiconductors by 0.11 eV on average (at worst 0.77 too low). Other k-points moved its change by up to 0.05 eV in five hops in Si and Ge.", "barrier_eV": 1.31, "each_run_with_its_scf": ["7.1 minutes on 32 vCPUs, with 17 GiB", "7.2 minutes on 32 vCPUs, with 17 GiB"]}, {"method": "CCSD(T) embedded in RPA+", "program": "dft", "how": "The value in RPA+ on HSE06's orbitals, plus the change when coupled cluster with singles, doubles and perturbative triples replaces it for 56 electrons on and around 1 Ga and 7 Si, in the same cell and at the same k-point. It keeps about 8 to 11 virtual natural orbitals for each occupied one, with an MP2 correction for more. The rest of the crystal stays in RPA+.", "known_error": "It missed 20 measured barriers in covalent semiconductors by 0.11 eV on average (at worst 0.73 too low). A larger region or more virtual orbitals moved it by up to 0.03 eV in five simple closed-shell hops.", "doubts": ["Some of these results are doubtful; see the notes after them."], "barrier_eV": 1.33, "each_run_with_its_scf_and_rpa": ["25.9 minutes on 32 vCPUs, with 39 GiB", "24.9 minutes on 32 vCPUs, with 39 GiB"], "notes_on_the_results": {"doubts": ["The program warned of embedding_orbital_count_uncertain, as given below."]}}], "warnings_in_those_runs": {"correlation_precision": "With these settings, the correlated method runs partly below double precision.", "embedding_orbital_count_uncertain": "The ccsd_t region doesn't have a well-defined number of occupied orbitals, so its energy can jump between runs."}, "structures": {"about": "r²SCAN's places in the smaller cell, in Å, of the atoms near the change, at the minimum and then at the saddle, where like atoms are paired by nearness. The saddle needn't lie beside the minimum, so the arrows needn't show a single hop, and an atom's periodic image may be nearer to the guest than the place that is shown. A star marks CCSD(T)'s region.", "unit_cell_ang": [[5.444, 0.0, 0.0], [0.0, 5.444, 0.0], [0.0, 0.0, 5.444]], "supercell_ang": [[0.0, -10.888, 0.0], [-10.888, 0.0, 0.0], [0.0, 0.0, -10.888]], "atoms": ["Ga* 0.00 0.00 0.00 → 0.68 -0.68 -0.67", "Si* 1.43 1.43 -1.43 → 1.44 1.51 -1.44", "Si* -1.43 -1.43 -1.43 → -1.51 -1.44 -1.44", "Si* 1.43 -1.43 1.43 → 1.44 -1.44 1.51", "Si* 0.00 -2.77 0.00 → -0.08 -2.87 0.09", "Si* 0.00 0.00 -2.77 → -0.08 0.08 -2.87", "Si* 2.77 0.00 0.00 → 2.87 0.08 0.09", "Si* -1.43 1.43 1.43 → -1.31 1.31 1.32", "Si -2.77 0.00 0.00 → -2.74 -0.02 -0.02", "Si 0.00 2.77 0.00 → 0.02 2.74 -0.02", "Si 0.00 0.00 2.78 → 0.02 -0.02 2.74"]}, "run_times": ["r²SCAN single point, in the DFT code, 2 runs (65 atoms): 13 to 15 s each on 16 vCPUs (AMD EPYC).", "HSE06 single point, in the DFT code, 2 runs (65 atoms): 76 to 90 s each on 16 vCPUs (AMD EPYC).", "RPA+ single point on r²SCAN's orbitals, in the DFT code, 2 runs (65 atoms): 344 to 371 s each on 32 vCPUs (AMD EPYC).", "RPA+ single point on HSE06's orbitals, in the DFT code, 2 runs (65 atoms): 427 to 432 s each on 32 vCPUs (AMD EPYC).", "CCSD(T) within RPA+ single point on HSE06's orbitals, in the DFT code, 2 runs (65 atoms): 1,499 to 1,558 s each on 32 vCPUs (AMD EPYC)."]}